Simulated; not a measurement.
{"property": "local vibrational modes of a defect", "host": "rhombohedral LaAlO₃", "formula": "LaAlO3", "defect": "N on a site of O", "symbol": "N_O", "charge": "+3", "space_group_of_the_host": "R-3c", "series": ["Local modes of an atom on a site of O in rhombohedral LaAlO₃", "Local modes of N_O in rhombohedral LaAlO₃, by charge", "Local modes of N_O(+3) across hosts"], "method": "Every value is calculated by DFT, and not measured, in the plane-wave PAW program VASP 6.6.1, and is in the meta-GGA r²SCAN unless it's under another method's name. The cell has 80 sites, on the lattice of r²SCAN in our DFT code, with one mean-value k-point, a cutoff of 500 eV and the PAW files Al, La_GW, N_GW_new and O_GW_new. Its charge has a uniform background, and its forces no correction for that. Each run began with a rough one in PBEsol, from neutral atoms, whose mismatch in charge can set off a BRMIX warning there. The form and spin that it starts from were the lowest at this charge in HSE06, in a search of many sites, shapes and spins in our DFT code, on an earlier build, in which this charge is stable for some Fermi levels. That leaves out states whose carrier spreads into the host's bands. Such a search misses a lower form in about 4% of cases. r²SCAN relaxed that start, and moved the light atom (N#1) by ±0.02 Å along three axes. The other force constants began as the perfect supercell's in r²SCAN, with guessed springs for new bonds. Those that a local mode needs were then calculated, by further moves along it, until at least 95% of it lay along calculated moves. That analysis is by our own code. To compare methods, the screened hybrid HSE06 and the GGAs PBEsol and RPBE were each set to relax the defect in that cell, and to move it there along the highest of those modes, up to three (only the highest of a degenerate set), allowing for a small change in their shape. All keep that one lattice. Each method's own would change its values. There is no dispersion term, spin–orbit coupling, temperature or zero-point expansion of the lattice.", "lab_check": "For modes of heavier atoms, r²SCAN passed a check against 45 measured lines in semiconductors, with none in an oxide. It found no mode for one. Its harmonic values of the rest were 2.0% off on average and 9% at worst, and its changes between defects in one host were 8% off, with the right sign in 269 of the 270 that were over 3%. HSE06 was about 2% off, and PBEsol and RPBE 3 to 4% too low. Over both H and heavier atoms, 45 isotope shifts were 4.6% off. Most of the measured lines were read in abstracts, reviews and tables, and no mode in a gap of the host's bands was among them.", "known_error": "In 95 defects in oxides, nitrides and other crystals with wide gaps, a cell of about twice this size changed local modes by 0.5% on average and 2.6% at most, but for one that relaxed otherwise. A 2×2×2 k-mesh changed those of about 120 defects by 0.2% on average and 3% at most. Harder PAW files at 950 eV changed 115 defects' modes by 0.5% on average and 7% at most. Moving every atom changed three defects' by at most 0.2%. A mode near a band's edge can count as local in one cell and not in another, and one can be missed if it's weakly localised, above all in a gap, or if it lies mostly on a displaced neighbour. Under 1,000 cm⁻¹ HSE06's values, which come from its forces, are now and then rough. ", "definitions": "A local mode here lies outside the perfect crystal's phonon bands (over 1% above their top, or in a gap and 2.5% clear of them), and has at least 30% of its kinetic energy on the light atoms and their neighbours. The defect's other atoms may have modes of their own, which are given apart, and only where they were calculated and lie over 2% above the bands. The point group is that of the atoms within about 3 Å of the defect, to 0.05 Å. Modes that it makes degenerate are given as one, at their mean, since the cell's shape and its k-points can split them, and can lower the point group too. Wavenumbers are harmonic unless they're called anharmonic, and are for each element's commonest isotope. Whether a mode shows in infrared absorption or Raman scattering isn't calculated. A light atom's force constants and own wavenumbers are with every other atom held, along its three principal axes, and aren't lines of a spectrum. Its quartiles are those of the wavenumbers among which its kinetic energy along that axis is shared once all atoms move. Inside the host's bands these are rough, since they rest mostly on the perfect crystal's force constants, and are no sharp lines. A small v is a vacancy.", "notes": ["HSE06 has no value for a mode that may mix strongly with others in that method, or that it found unstable."], "structure_in_r²SCAN": {"shape": "One N lies between the sites, with 2 O at 1.46 to 1.50 Å, 1 Al at 1.83 Å and 2 La at 2.41 to 2.66 Å. A 6-fold site of O is empty, 1.36 Å from the N. Of the host's other atoms, these have drawn apart: Al–O from 1.90 to 2.51 Å.", "point_group": "C1", "atoms_Å": {"N#1": "0.000 0.000 0.000", "O#2": "0.060 1.160 -0.886", "O#3": "0.831 -1.049 -0.680", "Al#4": "1.771 0.332 0.338", "La#5": "-1.565 -1.524 -1.023", "La#6": "-1.437 1.816 1.310", "O#7": "2.862 0.778 -0.916"}, "largest_force_left_eV/Å": 0.006}, "electrons_in_r²SCAN": {"net_spin_μB": 0, "least_gap_within_one_spin_at_the_k_point_eV": 4.23, "energies_of_other_net_spins_above_it_unrelaxed_eV": {"2 μB": 3.84}}, "top_of_the_host's_phonon_bands_in_r²SCAN": "767 cm⁻¹, from the force constants of a perfect cell of 160 sites. Those lack the long-range field of the longest longitudinal optical waves, which may lie higher, or in a gap. Without that field a gap among the optical bands can also close, and a mode in it then isn't listed.", "local_modes": [{"r²SCAN_wavenumber_cm⁻¹": 918, "degeneracy": 1, "lies": "20% above the host's phonon bands", "shares_of_its_kinetic_energy": {"N#1": 0.42, "O#7": 0.16, "Al#4": 0.16, "O#2": 0.12, "O#3": 0.1}, "moves_for_a_longest_of_1": {"N#1": "-0.83 -0.18 0.53", "O#2": "0.06 0.34 -0.35", "O#3": "0.21 -0.26 -0.30", "Al#4": "0.43 0.09 0.01", "O#7": "-0.39 -0.19 0.39"}, "changes_of_bonds_with_those_moves": {"N#1–O#2": 0.98, "N#1–O#3": 1.01, "N#1–Al#4": 1.17, "N#1–La#5": -0.44, "N#1–La#6": -0.59}, "direction_of_N#1's_move": "58° from the c axis", "isotopes_in_r²SCAN": [{"change": "¹⁵N in place of ¹⁴N at N#1", "wavenumber_cm⁻¹": 908, "shift_cm⁻¹": -9.5}], "by_method_cm⁻¹": {"r²SCAN": 918, "HSE06": 967, "PBEsol": 899, "RPBE": 893}, "methods'_range_as_%_of_their_mean": 8.1}, {"r²SCAN_wavenumber_cm⁻¹": 900, "degeneracy": 1, "lies": "17% above the host's phonon bands", "shares_of_its_kinetic_energy": {"O#7": 0.5, "Al#4": 0.19, "N#1": 0.11, "O#2": 0.08, "O#3": 0.03}, "moves_for_a_longest_of_1": {"N#1": "-0.26 -0.12 0.41", "O#2": "-0.01 0.28 -0.28", "O#3": "0.09 -0.16 -0.17", "Al#4": "-0.16 -0.18 0.40", "O#7": "0.64 0.33 -0.69"}, "changes_of_bonds_with_those_moves": {"N#1–O#2": 0.75, "N#1–O#3": 0.49, "N#1–La#6": -0.26}, "isotopes_in_r²SCAN": [{"change": "¹⁵N in place of ¹⁴N at N#1", "wavenumber_cm⁻¹": 894, "shift_cm⁻¹": -5.9}, {"change": "¹⁸O in place of ¹⁶O at O#7", "wavenumber_cm⁻¹": 872, "shift_cm⁻¹": -28.5}], "by_method_cm⁻¹": {"r²SCAN": 900, "HSE06": 899, "PBEsol": 874, "RPBE": 874}, "methods'_range_as_%_of_their_mean": 3.0}, {"r²SCAN_wavenumber_cm⁻¹": 776, "degeneracy": 1, "lies": "1% above the host's phonon bands, but so near them that the longest longitudinal optical waves, which the cell lacks, may reach it", "shares_of_its_kinetic_energy": {"N#1": 0.31, "O#2": 0.14, "Al#4": 0.09, "O#7": 0.04}, "moves_for_a_longest_of_1": {"N#1": "-0.79 0.19 -0.58", "O#2": "0.12 -0.46 0.42", "O#3": "-0.09 -0.16 -0.08", "Al#4": "0.35 0.13 0.13", "O#7": "0.22 0.08 -0.26"}, "changes_of_bonds_with_those_moves": {"N#1–O#2": -1.09, "N#1–O#3": 0.41, "N#1–Al#4": 1.22, "N#1–La#5": -0.66, "N#1–La#6": -0.28}, "direction_of_N#1's_move": "54° from the c axis", "isotopes_in_r²SCAN": [{"change": "¹⁵N in place of ¹⁴N at N#1", "no_value": "It then mixes with other modes, or no longer counts as local."}], "by_method_cm⁻¹": {"r²SCAN": 776, "PBEsol": 759, "RPBE": 758}, "methods'_range_as_%_of_their_mean": 2.4}], "modes_above_the_bands_on_the_defect's_other_atoms": [{"r²SCAN_wavenumber_cm⁻¹": 862, "atom_with_the_largest_share": "O (58%), 3.0 Å from the nearest light atom, with Al at 1.73 Å, Al at 1.89 Å, La at 2.52 Å, La at 2.68 Å and La at 2.86 Å"}, {"r²SCAN_wavenumber_cm⁻¹": 859, "atom_with_the_largest_share": "O (63%), 2.7 Å from the nearest light atom, with Al at 1.75 Å, Al at 1.87 Å, La at 2.57 Å, La at 2.74 Å and La at 2.74 Å"}, {"r²SCAN_wavenumber_cm⁻¹": 833, "atom_with_the_largest_share": "O (42%), 5.0 Å from the nearest light atom, with Al at 1.77 Å, Al at 1.88 Å, La at 2.52 Å, La at 2.69 Å and La at 2.70 Å"}], "light_atoms_in_r²SCAN": [{"atom": "N#1", "neighbours_Å": {"O#2": 1.461, "O#3": 1.501, "Al#4": 1.833, "La#5": 2.412, "La#6": 2.661}, "principal_axes": [{"axis": "-0.91 -0.19 0.36", "force_constant_eV/Å²": 27.6, "own_wavenumber_cm⁻¹": 732, "quartiles_cm⁻¹": [400, 860, 920]}, {"axis": "0.24 0.46 0.85", "force_constant_eV/Å²": 20.9, "own_wavenumber_cm⁻¹": 637, "quartiles_cm⁻¹": [460, 700, 760]}, {"axis": "-0.32 0.87 -0.37", "force_constant_eV/Å²": 14.8, "own_wavenumber_cm⁻¹": 536, "quartiles_cm⁻¹": [230, 480, 710]}]}], "bonds_by_method_Å": {"mean from N#1 to O#2 and O#3": {"r²SCAN": 1.481, "HSE06": 1.454, "PBEsol": 1.474, "RPBE": 1.495}}, "host_crystal": {"primitive_cell_Å": ["-2.6844 1.5498 4.3704", "-2.6844 -1.5498 -4.3704", "0.0000 -3.0997 4.3704"], "supercell_matrices": {"80 sites": [[0, 0, 2], [2, 0, 0], [0, 2, 0]]}}, "run_times": ["r²SCAN relaxation, force constants and local modes, in VASP, in the small cell (80 atoms): 11,575 s on 16 vCPUs (AMD EPYC).", "HSE06 relaxation and displacements, in VASP, in the small cell (80 atoms): 5,924 s on 32 vCPUs (AMD EPYC).", "PBEsol relaxation and displacements, in VASP, in the small cell (80 atoms): 1,977 s on 16 vCPUs (Intel Xeon).", "RPBE relaxation and displacements, in VASP, in the small cell (80 atoms): 1,710 s on 16 vCPUs (Intel Xeon).", "r²SCAN single point at another spin, in VASP, in the small cell (80 atoms): 439 s on 16 vCPUs (AMD EPYC)."]}